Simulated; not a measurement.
{"series": "Adsorption of CF2 on bixbyite Y₂O₃(111)", "what_changes": "how the surface is ended", "about": "These values are gathered from the members' own records, and the series may have further members that aren't given here. A pair of members is compared in the methods that have both. The methods disagree on it if two put it in opposite orders, each by more than any stated margin, and it's otherwise too close to tell if one is within that margin. Signs are counted likewise. A percentage is null where the mean size is within the margin. Agreement between methods doesn't show that they're right.", "quantities": [{"quantity": "adsorption energy, in eV", "methods_and_checks": ["Plane-wave PAW DFT, with one adsorbate in a periodic slab's cell. A learned potential proposed the poses, r²SCAN+rVV10 relaxed the best, and the other functionals took its lowest structure, which they relaxed again on metals and left as it was elsewhere, so another form may be lower in them. Each value is for the lowest structure found in which the adsorbate stays whole, counted from the clean slab and the free adsorbate, and is negative for binding. A member that reacted in every start, or in effect in its lowest structure, is missing. Reactions weren't searched for and no barrier was calculated, so a member with no remark on a lower product may be only metastable too. Members can also differ in their cell, as each one's coverage shows, and unlike surfaces in their slab's thickness and in how fully they're ended."], "members": [{"member": "bare bixbyite Y₂O₃(111)", "note": "0.5 per nm²; C bonded to the surface's Y at 2.38 Å; the search also met a lower product of a reaction, at -5.88 eV in r²SCAN+rVV10; its class is unchecked against measurements", "r²SCAN+rVV10": -2.34, "rev-vdW-DF2": -2.08, "RPBE-D3": -1.71, "HSE06-D3": -2.29, "ωB97M-V": -2.14}, {"member": "fluorinated bixbyite Y₂O₃(111), with 3.1 bridging F per nm²", "note": "0.5 per nm²; C bonded to the surface's Y at 2.44 Å; the search also met a lower product of a reaction, at -3.30 eV in r²SCAN+rVV10; its class is unchecked against measurements", "r²SCAN+rVV10": -2.36, "rev-vdW-DF2": -2.06, "RPBE-D3": -1.59, "HSE06-D3": -2.25, "ωB97M-V": -2.16}, {"member": "fluorinated bixbyite Y₂O₃(111), with 9.3 F per nm²", "note": "0.5 per nm²; C bonded to the surface's Y at 2.44 Å; the search also met a lower product of a reaction, at -2.39 eV in r²SCAN+rVV10; its class is unchecked against measurements", "r²SCAN+rVV10": -1.87, "rev-vdW-DF2": -1.59, "RPBE-D3": -1.13, "HSE06-D3": -1.79, "ωB97M-V": -1.72}, {"member": "hydroxylated bixbyite Y₂O₃(111), with 3.1 bridging OH per nm²", "note": "0.5 per nm²; C bonded to the surface's Y at 2.46 Å; the search also met a lower product of a reaction, at -5.27 eV in r²SCAN+rVV10; its class is unchecked against measurements", "r²SCAN+rVV10": -2.48, "rev-vdW-DF2": -2.2, "RPBE-D3": -1.76, "HSE06-D3": -2.4, "ωB97M-V": -2.28}], "agreement": {"margin": 0.05, "all methods": {"on_each_member's_sign": {"agree": 4, "disagree": 0}, "on_each_pair's_order": {"agree": 4, "disagree": 0, "too_close_to_tell": 2}}, "rev-vdW-DF2 against r²SCAN+rVV10": {"on_each_member's_sign": {"agree": 4, "disagree": 0}, "on_each_pair's_order": {"agree": 5, "disagree": 0, "too_close_to_tell": 1}, "mean_difference": 0.28, "mean_absolute_difference_as_percent_of_the_mean_size": 12.4, "mean_absolute_difference_in_changes_between_members_as_percent_of_their_mean_size": 6.5}, "RPBE-D3 against r²SCAN+rVV10": {"on_each_member's_sign": {"agree": 4, "disagree": 0}, "on_each_pair's_order": {"agree": 4, "disagree": 0, "too_close_to_tell": 2}, "mean_difference": 0.715, "mean_absolute_difference_as_percent_of_the_mean_size": 31.6, "mean_absolute_difference_in_changes_between_members_as_percent_of_their_mean_size": 23.8}, "HSE06-D3 against r²SCAN+rVV10": {"on_each_member's_sign": {"agree": 4, "disagree": 0}, "on_each_pair's_order": {"agree": 5, "disagree": 0, "too_close_to_tell": 1}, "mean_difference": 0.08, "mean_absolute_difference_as_percent_of_the_mean_size": 3.5, "mean_absolute_difference_in_changes_between_members_as_percent_of_their_mean_size": 9.7}, "ωB97M-V against r²SCAN+rVV10": {"on_each_member's_sign": {"agree": 4, "disagree": 0}, "on_each_pair's_order": {"agree": 5, "disagree": 0, "too_close_to_tell": 1}, "mean_difference": 0.187, "mean_absolute_difference_as_percent_of_the_mean_size": 8.3, "mean_absolute_difference_in_changes_between_members_as_percent_of_their_mean_size": 8.1}}}]}